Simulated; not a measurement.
{"formula": "RbBiNb2O7", "space_group": "Pmc2_1", "property": "Bader charges", "method": {"name": "r²SCAN, with Bader's analysis of the density", "program": "our DFT code", "known_error": "In our tests on over 100 crystals, our DFT code's and VASP's mean charges of an element differed by 0.01 e in the median, and by about 0.3 e at most, in perchlorates, where our DFT code's match a calculation with all the electrons."}, "notes": ["Sites are numbered by element in the order of the structure's list, and are given only where an element's atoms differ by 0.05 e or more.", "A Bader charge is not an oxidation state: in a salt it's usually smaller, and in an alloy it also counts how the atoms share the space.", "Our own script averages the atoms' charges, and gives any maximum of the density on a bond between two like atoms of a non-metal or metalloid to those atoms.", "The values leave out spin–orbit coupling."], "structure": {"cell": {"a": 11.365, "b": 5.372, "c": 5.448}, "sites": [["Rb", "2a", 0, 0.2464, 0], ["Bi", "2b", 0.5, 0.2259, 0.0544], ["Nb", "4c", 0.2872, 0.2539, 0.49], ["O", "2b", 0.5, 0.1758, 0.4536], ["O", "4c", 0.1326, 0.2768, 0.4956], ["O", "4c", 0.3119, 0.0592, 0.1679], ["O", "4c", 0.3372, 0.4618, 0.7648]], "relaxed_in": "r²SCAN", "starting_structure": "a guess, made by putting other elements into another crystal's structure, and relaxing or resizing it with learned potentials"}, "values": {"mean_charges_e": {"Rb": 0.9, "Bi": 1.99, "Nb": 2.81, "O": -1.22}, "charges_of_unlike_sites_e": {"O1": -1.3, "O2": -1.1, "O3": -1.26, "O4": -1.25}, "mean_basin_volumes_Å3": {"Rb": 26.8, "Bi": 16.9, "Nb": 9.6, "O": 14.8}}, "ground_state": {"method": "r²SCAN", "program": "our DFT code", "energy_above_hull_meV_per_atom": 0, "magnetic_order": "none"}, "notes_on_the_results": {"notes": ["The remaining notes are on the crystal's structure and ground state.", "Without spin–orbit coupling, a wide gap in r²SCAN of an oxide of Bi is typically within about 10% of the measured edge of absorption."]}, "run_times": {"this_property": ["Our DFT code, r²SCAN single point with Bader charges (22 atoms, 144 k-points): 23 s on 16 vCPUs (Intel Xeon)."]}}